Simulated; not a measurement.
{"series": "Rh clusters on bare TaC(100)", "what_changes": "the number of atoms", "about": "These values are gathered from the members' own records, and the series may have further members that aren't given here. A pair of members is compared in the methods that have both. The methods disagree on it if two put it in opposite orders, each by more than any stated margin, and it's otherwise too close to tell if one is within that margin. Signs are counted likewise. A percentage is null where the mean size is within the margin. Agreement between methods doesn't show that they're right.", "quantities": [{"quantity": "binding of the last atom, against a lone adatom, in eV", "methods_and_checks": ["Slab DFT in our DFT code, on the lowest flat and heaped clusters that a search with learned potentials and DFT found. Each semilocal method relaxed those, and any hybrid's or VASP's values are single points. A positive binding is a gain. One that breaks or much stretches a bond of the slab counts as reacted, and is used only where no other was found, or where most clusters react. A cluster is heaped if an atom sits on top of others, or stands over 1.2 Å above one and clearly further from the slab, so an upright one counts. Any other is called flat, and can be tilted, puckered or even three-dimensional. Either may be a saddle. This method missed our own marks against measurements. In r²SCAN+rVV10, dimers' binding on metals had a median error of 47% (0.09 eV; always guessing the measured median gives 34%), too strong in 6 of 14, with the right sign in 10 of 11 changes over 0.1 eV. Lone atoms' binding, nearly all on metals, had a median error of 26% (0.53 eV; always guessing the measured median gives 15%), too strong in 21 of 26, with the right sign in 48 of 62 changes over 0.1 eV. Whether the flat cluster of six is the lower gave the observed wetting in 50 of 59 pairs, and wrongly said 'wets' in 9 and 'does not wet' in 0, while guessing that metals alone are wetted gets 50. No nitride, silica or passivated face was among these. The search can miss a form's lowest cluster, and the slab, its mesh or a sheet's cell can be too small. A search of twice the effort from another seed, on 25 random pairs whose surface mostly stays intact, ended over 0.1 eV lower for 8 of 129 structures and as much higher for 1 (by at most 1.2 eV, or 11% of that one's binding against free atoms). It found 6 forms that the first hadn't, and missed 3. With a denser mesh (and a metal one layer thicker) or a wider sheet, the binding per atom of 12 clusters of four against free atoms moved by at most 0.09 eV (2%). Heaped less flat moved by at most 0.11 eV (10% of its mean size), but for one case whose new search missed the lowest heap, by 2.0 eV."], "members": [{"member": "2 atoms", "r²SCAN+rVV10": 0.63, "RPBE": 0.45, "PBEsol": 0.66}, {"member": "3 atoms", "r²SCAN+rVV10": 0.68, "RPBE": 0.49, "PBEsol": 0.68}, {"member": "4 atoms", "r²SCAN+rVV10": 0.55, "RPBE": 0.39, "PBEsol": 0.51}, {"member": "5 atoms", "note": "Its own record lists doubts.", "r²SCAN+rVV10": 0.58, "RPBE": 0.46, "PBEsol": 0.72}, {"member": "6 atoms", "note": "Its own record lists doubts.", "r²SCAN+rVV10": 0.71, "RPBE": 0.56, "PBEsol": 0.77}], "agreement": {"margin": 0.05, "all methods": {"on_each_member's_sign": {"agree": 5, "disagree": 0}, "on_each_pair's_order": {"agree": 4, "disagree": 0, "too_close_to_tell": 6}}, "RPBE against r²SCAN+rVV10": {"on_each_member's_sign": {"agree": 5, "disagree": 0}, "on_each_pair's_order": {"agree": 5, "disagree": 0, "too_close_to_tell": 5}, "mean_difference": -0.16, "mean_absolute_difference_as_percent_of_the_mean_size": 25.4, "mean_absolute_difference_in_changes_between_members_as_percent_of_their_mean_size": 40.5}, "PBEsol against r²SCAN+rVV10": {"on_each_member's_sign": {"agree": 5, "disagree": 0}, "on_each_pair's_order": {"agree": 4, "disagree": 0, "too_close_to_tell": 6}, "mean_difference": 0.038, "mean_absolute_difference_as_percent_of_the_mean_size": 8.6, "mean_absolute_difference_in_changes_between_members_as_percent_of_their_mean_size": 100.0}}}, {"quantity": "energy per atom over the bulk metal, in eV", "methods_and_checks": ["Slab DFT in our DFT code, on the lowest flat and heaped clusters that a search with learned potentials and DFT found. Each semilocal method relaxed those, and any hybrid's or VASP's values are single points. A positive binding is a gain. One that breaks or much stretches a bond of the slab counts as reacted, and is used only where no other was found, or where most clusters react. A cluster is heaped if an atom sits on top of others, or stands over 1.2 Å above one and clearly further from the slab, so an upright one counts. Any other is called flat, and can be tilted, puckered or even three-dimensional. Either may be a saddle. This method missed our own marks against measurements. In r²SCAN+rVV10, dimers' binding on metals had a median error of 47% (0.09 eV; always guessing the measured median gives 34%), too strong in 6 of 14, with the right sign in 10 of 11 changes over 0.1 eV. Lone atoms' binding, nearly all on metals, had a median error of 26% (0.53 eV; always guessing the measured median gives 15%), too strong in 21 of 26, with the right sign in 48 of 62 changes over 0.1 eV. Whether the flat cluster of six is the lower gave the observed wetting in 50 of 59 pairs, and wrongly said 'wets' in 9 and 'does not wet' in 0, while guessing that metals alone are wetted gets 50. No nitride, silica or passivated face was among these. The search can miss a form's lowest cluster, and the slab, its mesh or a sheet's cell can be too small. A search of twice the effort from another seed, on 25 random pairs whose surface mostly stays intact, ended over 0.1 eV lower for 8 of 129 structures and as much higher for 1 (by at most 1.2 eV, or 11% of that one's binding against free atoms). It found 6 forms that the first hadn't, and missed 3. With a denser mesh (and a metal one layer thicker) or a wider sheet, the binding per atom of 12 clusters of four against free atoms moved by at most 0.09 eV (2%). Heaped less flat moved by at most 0.11 eV (10% of its mean size), but for one case whose new search missed the lowest heap, by 2.0 eV."], "members": [{"member": "2 atoms", "r²SCAN+rVV10": 0.75, "RPBE": 0.53, "PBEsol": 0.75}, {"member": "3 atoms", "r²SCAN+rVV10": 0.62, "RPBE": 0.44, "PBEsol": 0.63}, {"member": "4 atoms", "r²SCAN+rVV10": 0.59, "RPBE": 0.42, "PBEsol": 0.62}, {"member": "5 atoms", "note": "Its own record lists doubts.", "r²SCAN+rVV10": 0.57, "RPBE": 0.39, "PBEsol": 0.56}, {"member": "6 atoms", "note": "Its own record lists doubts.", "r²SCAN+rVV10": 0.53, "RPBE": 0.36, "PBEsol": 0.52}], "agreement": {"margin": 0.04, "all methods": {"on_each_member's_sign": {"agree": 5, "disagree": 0}, "on_each_pair's_order": {"agree": 7, "disagree": 0, "too_close_to_tell": 3}}, "RPBE against r²SCAN+rVV10": {"on_each_member's_sign": {"agree": 5, "disagree": 0}, "on_each_pair's_order": {"agree": 7, "disagree": 0, "too_close_to_tell": 3}, "mean_difference": -0.184, "mean_absolute_difference_as_percent_of_the_mean_size": 30.1, "mean_absolute_difference_in_changes_between_members_as_percent_of_their_mean_size": 22.4}, "PBEsol against r²SCAN+rVV10": {"on_each_member's_sign": {"agree": 5, "disagree": 0}, "on_each_pair's_order": {"agree": 7, "disagree": 0, "too_close_to_tell": 3}, "mean_difference": 0.004, "mean_absolute_difference_as_percent_of_the_mean_size": 2.0, "mean_absolute_difference_in_changes_between_members_as_percent_of_their_mean_size": 20.4}}}, {"quantity": "heaped less flat, for the whole cluster (positive if flat is lower), in eV", "methods_and_checks": ["Slab DFT in our DFT code, on the lowest flat and heaped clusters that a search with learned potentials and DFT found. Each semilocal method relaxed those, and any hybrid's or VASP's values are single points. A positive binding is a gain. One that breaks or much stretches a bond of the slab counts as reacted, and is used only where no other was found, or where most clusters react. A cluster is heaped if an atom sits on top of others, or stands over 1.2 Å above one and clearly further from the slab, so an upright one counts. Any other is called flat, and can be tilted, puckered or even three-dimensional. Either may be a saddle. This method missed our own marks against measurements. In r²SCAN+rVV10, dimers' binding on metals had a median error of 47% (0.09 eV; always guessing the measured median gives 34%), too strong in 6 of 14, with the right sign in 10 of 11 changes over 0.1 eV. Lone atoms' binding, nearly all on metals, had a median error of 26% (0.53 eV; always guessing the measured median gives 15%), too strong in 21 of 26, with the right sign in 48 of 62 changes over 0.1 eV. Whether the flat cluster of six is the lower gave the observed wetting in 50 of 59 pairs, and wrongly said 'wets' in 9 and 'does not wet' in 0, while guessing that metals alone are wetted gets 50. No nitride, silica or passivated face was among these. The search can miss a form's lowest cluster, and the slab, its mesh or a sheet's cell can be too small. A search of twice the effort from another seed, on 25 random pairs whose surface mostly stays intact, ended over 0.1 eV lower for 8 of 129 structures and as much higher for 1 (by at most 1.2 eV, or 11% of that one's binding against free atoms). It found 6 forms that the first hadn't, and missed 3. With a denser mesh (and a metal one layer thicker) or a wider sheet, the binding per atom of 12 clusters of four against free atoms moved by at most 0.09 eV (2%). Heaped less flat moved by at most 0.11 eV (10% of its mean size), but for one case whose new search missed the lowest heap, by 2.0 eV."], "members": [{"member": "3 atoms", "r²SCAN+rVV10": 1.97, "RPBE": 1.58, "PBEsol": 2.1}, {"member": "4 atoms", "r²SCAN+rVV10": 0.94, "RPBE": 0.68, "PBEsol": 0.88}, {"member": "5 atoms", "note": "Its own record lists doubts.", "r²SCAN+rVV10": 0.19, "RPBE": 0.03, "PBEsol": 0.18}, {"member": "6 atoms", "note": "Its own record lists doubts.", "r²SCAN+rVV10": 0.29, "RPBE": 0.16, "PBEsol": 0.36}], "agreement": {"margin": 0.05, "all methods": {"on_each_member's_sign": {"agree": 3, "disagree": 0, "too_close_to_tell": 1}, "on_each_pair's_order": {"agree": 6, "disagree": 0}}, "RPBE against r²SCAN+rVV10": {"on_each_member's_sign": {"agree": 3, "disagree": 0, "too_close_to_tell": 1}, "on_each_pair's_order": {"agree": 6, "disagree": 0}, "mean_difference": -0.235, "mean_absolute_difference_as_percent_of_the_mean_size": 27.7, "mean_absolute_difference_in_changes_between_members_as_percent_of_their_mean_size": 14.7}, "PBEsol against r²SCAN+rVV10": {"on_each_member's_sign": {"agree": 4, "disagree": 0}, "on_each_pair's_order": {"agree": 6, "disagree": 0}, "mean_difference": 0.0325, "mean_absolute_difference_as_percent_of_the_mean_size": 8.0, "mean_absolute_difference_in_changes_between_members_as_percent_of_their_mean_size": 10.9}}}]}